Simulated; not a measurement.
{"series": "Ordered monolayers: R–OH → RO* + H*; bare rutile TiO₂(110); 3.49 molecules per nm²", "what_changes": "the tail", "about": "These values are gathered from the members' own records, and the series may have further members that aren't given here. A pair of members is compared in the methods that have both. The methods disagree on it if two put it in opposite orders, each by more than any stated margin, and it's otherwise too close to tell if one is within that margin. Signs are counted likewise. A percentage is null where the mean size is within the margin. Agreement between methods doesn't show that they're right.", "quantities": [{"quantity": "the energy of the equation, per molecule, in eV", "methods_and_checks": ["Plane-wave PAW DFT in VASP 6.6.1, at 0 K with no vibrations. rev-vdW-DF2 relaxed the structures, and r²SCAN+rVV10, optB88-vdW and BEEF-vdW are single points on those. These calculations missed our marks against measured monolayers, as their changes of work function are off by 69 to 87%, mostly too negative, and their energies are unchecked. A second, harder search of 55 random layers found a packing over 0.1 eV lower for 3 of them, by up to 0.3 eV (16%). It moved their changes of work function, which depend strongly on the packing, by about 0.14 eV (12%) on average, and by up to 1.6 eV."], "members": [{"member": "R = butyl", "note": "Protons moved as it relaxed. In each cell the molecules have given 1 to the face, where by the equation they give 2. The values are of the relaxed structure.", "rev-vdW-DF2": -1.51, "r²SCAN+rVV10": -1.64, "optB88-vdW": -1.73, "BEEF-vdW": -1.09}, {"member": "R = phenyl", "rev-vdW-DF2": -1.42, "r²SCAN+rVV10": -1.57, "optB88-vdW": -1.63}, {"member": "R = octyl", "note": "Protons moved as it relaxed. In each cell the molecules have given 1 to the face, where by the equation they give 2. The values are of the relaxed structure.", "rev-vdW-DF2": -1.79, "r²SCAN+rVV10": -1.93, "optB88-vdW": -2.15, "BEEF-vdW": -1.29}, {"member": "R = 1H,1H,2H,2H-perfluorodecyl", "note": "Protons moved as it relaxed. In each cell the molecules have given 1 to the face, where by the equation they give 2. The values are of the relaxed structure.", "rev-vdW-DF2": -1.85, "r²SCAN+rVV10": -2.12, "optB88-vdW": -2.42, "BEEF-vdW": -1.73}, {"member": "R = dodecyl", "note": "Protons moved as it relaxed. In each cell the molecules have given 1 to the face, where by the equation they give 2. The values are of the relaxed structure.", "rev-vdW-DF2": -2.13, "r²SCAN+rVV10": -2.27, "optB88-vdW": -2.61, "BEEF-vdW": -1.55}, {"member": "R = octadecyl", "note": "Protons moved as it relaxed. In each cell the molecules have given 1 to the face, where by the equation they give 2. The values are of the relaxed structure.", "rev-vdW-DF2": -2.65, "r²SCAN+rVV10": -2.79, "optB88-vdW": -3.35, "BEEF-vdW": -1.95}]}, {"quantity": "the change of work function, in eV", "methods_and_checks": ["Plane-wave PAW DFT in VASP 6.6.1, at 0 K with no vibrations. rev-vdW-DF2 relaxed the structures, and r²SCAN+rVV10, optB88-vdW and BEEF-vdW are single points on those. These calculations missed our marks against measured monolayers, as their changes of work function are off by 69 to 87%, mostly too negative, and their energies are unchecked. A second, harder search of 55 random layers found a packing over 0.1 eV lower for 3 of them, by up to 0.3 eV (16%). It moved their changes of work function, which depend strongly on the packing, by about 0.14 eV (12%) on average, and by up to 1.6 eV."], "members": [{"member": "R = butyl", "note": "Protons moved as it relaxed. In each cell the molecules have given 1 to the face, where by the equation they give 2. The values are of the relaxed structure.", "rev-vdW-DF2": -1.63, "r²SCAN+rVV10": -1.62, "optB88-vdW": -1.63, "BEEF-vdW": -1.57}, {"member": "R = phenyl", "rev-vdW-DF2": -1.08, "r²SCAN+rVV10": -1.0, "optB88-vdW": -1.08, "BEEF-vdW": -0.98}, {"member": "R = octyl", "note": "Protons moved as it relaxed. In each cell the molecules have given 1 to the face, where by the equation they give 2. The values are of the relaxed structure.", "rev-vdW-DF2": -1.65, "r²SCAN+rVV10": -1.65, "optB88-vdW": -1.65, "BEEF-vdW": -1.6}, {"member": "R = 1H,1H,2H,2H-perfluorodecyl", "note": "Protons moved as it relaxed. In each cell the molecules have given 1 to the face, where by the equation they give 2. The values are of the relaxed structure.", "rev-vdW-DF2": -0.18, "r²SCAN+rVV10": -0.16, "optB88-vdW": -0.17, "BEEF-vdW": -0.1}, {"member": "R = dodecyl", "note": "Protons moved as it relaxed. In each cell the molecules have given 1 to the face, where by the equation they give 2. The values are of the relaxed structure.", "rev-vdW-DF2": -1.68, "r²SCAN+rVV10": -1.68, "optB88-vdW": -1.68, "BEEF-vdW": -1.62}, {"member": "R = octadecyl", "note": "Protons moved as it relaxed. In each cell the molecules have given 1 to the face, where by the equation they give 2. The values are of the relaxed structure.", "rev-vdW-DF2": -1.69, "r²SCAN+rVV10": -1.69, "optB88-vdW": -1.69, "BEEF-vdW": -1.62}], "agreement": {"margin": 0.3, "all methods": {"on_each_member's_sign": {"agree": 5, "disagree": 0, "too_close_to_tell": 1}, "on_each_pair's_order": {"agree": 9, "disagree": 0, "too_close_to_tell": 6}}, "r²SCAN+rVV10 against rev-vdW-DF2": {"on_each_member's_sign": {"agree": 5, "disagree": 0, "too_close_to_tell": 1}, "on_each_pair's_order": {"agree": 9, "disagree": 0, "too_close_to_tell": 6}, "mean_difference": 0.0183, "mean_absolute_difference_as_percent_of_the_mean_size": 1.4, "mean_absolute_difference_in_changes_between_members_as_percent_of_their_mean_size": 5.0}, "optB88-vdW against rev-vdW-DF2": {"on_each_member's_sign": {"agree": 5, "disagree": 0, "too_close_to_tell": 1}, "on_each_pair's_order": {"agree": 9, "disagree": 0, "too_close_to_tell": 6}, "mean_difference": 0.00167, "mean_absolute_difference_as_percent_of_the_mean_size": 0.1, "mean_absolute_difference_in_changes_between_members_as_percent_of_their_mean_size": 0.5}, "BEEF-vdW against rev-vdW-DF2": {"on_each_member's_sign": {"agree": 5, "disagree": 0, "too_close_to_tell": 1}, "on_each_pair's_order": {"agree": 9, "disagree": 0, "too_close_to_tell": 6}, "mean_difference": 0.07, "mean_absolute_difference_as_percent_of_the_mean_size": 5.3, "mean_absolute_difference_in_changes_between_members_as_percent_of_their_mean_size": 3.4}}}]}